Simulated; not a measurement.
{"series": "Wet etching by HF₂⁻, with 1 further water molecule: Si–OSiH₃, with OH or CH₃ on the centre", "what_changes": "the number of CH₃ groups on the centre", "about": "These values are gathered from the members' own records, and the series may have further members that aren't given here. A pair of members is compared in the methods that have both. The methods disagree on it if two put it in opposite orders, each by more than any stated margin, and it's otherwise too close to tell if one is within that margin. Signs are counted likewise. A percentage is null where the mean size is within the margin. Agreement between methods doesn't show that they're right.", "quantities": [{"quantity": "the free-energy barrier at 25 °C, in kJ/mol, as the largest rise from the separate reactants, their complex or an intermediate", "methods_and_checks": ["Each cluster is a free molecule, whose name gives the bond that breaks after a dash, or as atoms 1 and 2 of its SMILES, and one step's rate isn't a film's etch rate. The functionals' values are def2-TZVPD single points by PySCF 2.15.1, in SMD water unless another continuum is named, on B3LYP-D4's structures, which a learned potential proposed, and with B3LYP-D4's vibrations. Any CCSD(T) is Psi4 1.11's DLPNO, with MP2's correction to the basis limit and ωB97M-V's solvation. The separate reactants are the cluster alone, and the etchant with its waters, each at 1 mol/L but for water, which is pure. Every method's barrier is along the path whose top is the lowest found by ωB97M-V, though it may start from a minimum beside that path, and every method's highest free energy is on that same path, which needn't be the lowest by the other methods. These calculations missed their check against measurements. ωB97M-V's barriers are 13 kJ/mol (17%) off on average for molecules in water, and order 49 of 53 clearly different pairs rightly, but its differences are about as far off as the measured ones are large. Against films' etch rates it's 27 kJ/mol (30%) off for Si, Ge and their compounds, and 44 (54%) too low for metals' oxides. It orders only 24 of 35 clear pairs of films rightly, and wrongly makes nitride faster than silica in dilute HF, and Ge slower than Si in H₂O₂.", "The continuum alone hydrates a small ion too weakly, so with few waters the separate reactants lie too high, by tens of kJ/mol where there are none, and the levels above them are too low. The barrier can still be much higher, with so little water to carry a proton or hydrate the group that leaves."], "members": [{"member": "Si(OH)₃–OSiH₃", "note": "Associative.", "ωB97M-V": 38.4, "PBE0-D3(BJ)": 44.3, "r²SCAN-D4": 37.5, "LC-ωPBE-D3(BJ)": 46.6, "CCSD(T)": 41.0, "ωB97M-V in C-PCM": 41.2}, {"member": "Si(CH₃)(OH)₂–OSiH₃", "note": "Associative.", "ωB97M-V": 52.6, "PBE0-D3(BJ)": 59.2, "r²SCAN-D4": 49.8, "LC-ωPBE-D3(BJ)": 62.0, "CCSD(T)": 56.2, "ωB97M-V in C-PCM": 55.4}], "agreement": {"margin": 4.0, "all methods": {"on_each_member's_sign": {"agree": 2, "disagree": 0}, "on_each_pair's_order": {"agree": 1, "disagree": 0}}, "PBE0-D3(BJ) against ωB97M-V": {"on_each_member's_sign": {"agree": 2, "disagree": 0}, "on_each_pair's_order": {"agree": 1, "disagree": 0}, "mean_difference": 6.25, "mean_absolute_difference_as_percent_of_the_mean_size": 13.7, "mean_absolute_difference_in_changes_between_members_as_percent_of_their_mean_size": 4.9}, "r²SCAN-D4 against ωB97M-V": {"on_each_member's_sign": {"agree": 2, "disagree": 0}, "on_each_pair's_order": {"agree": 1, "disagree": 0}, "mean_difference": -1.85, "mean_absolute_difference_as_percent_of_the_mean_size": 4.1, "mean_absolute_difference_in_changes_between_members_as_percent_of_their_mean_size": 13.4}, "LC-ωPBE-D3(BJ) against ωB97M-V": {"on_each_member's_sign": {"agree": 2, "disagree": 0}, "on_each_pair's_order": {"agree": 1, "disagree": 0}, "mean_difference": 8.8, "mean_absolute_difference_as_percent_of_the_mean_size": 19.3, "mean_absolute_difference_in_changes_between_members_as_percent_of_their_mean_size": 8.5}, "CCSD(T) against ωB97M-V": {"on_each_member's_sign": {"agree": 2, "disagree": 0}, "on_each_pair's_order": {"agree": 1, "disagree": 0}, "mean_difference": 3.1, "mean_absolute_difference_as_percent_of_the_mean_size": 6.8, "mean_absolute_difference_in_changes_between_members_as_percent_of_their_mean_size": 7.0}, "ωB97M-V in C-PCM against ωB97M-V": {"on_each_member's_sign": {"agree": 2, "disagree": 0}, "on_each_pair's_order": {"agree": 1, "disagree": 0}, "mean_difference": 2.8, "mean_absolute_difference_as_percent_of_the_mean_size": 6.2, "mean_absolute_difference_in_changes_between_members_as_percent_of_their_mean_size": 0.0}}}, {"quantity": "the path's highest free energy above the separate reactants at 25 °C, in kJ/mol", "methods_and_checks": ["Each cluster is a free molecule, whose name gives the bond that breaks after a dash, or as atoms 1 and 2 of its SMILES, and one step's rate isn't a film's etch rate. The functionals' values are def2-TZVPD single points by PySCF 2.15.1, in SMD water unless another continuum is named, on B3LYP-D4's structures, which a learned potential proposed, and with B3LYP-D4's vibrations. Any CCSD(T) is Psi4 1.11's DLPNO, with MP2's correction to the basis limit and ωB97M-V's solvation. The separate reactants are the cluster alone, and the etchant with its waters, each at 1 mol/L but for water, which is pure. Every method's barrier is along the path whose top is the lowest found by ωB97M-V, though it may start from a minimum beside that path, and every method's highest free energy is on that same path, which needn't be the lowest by the other methods. These calculations missed their check against measurements. ωB97M-V's barriers are 13 kJ/mol (17%) off on average for molecules in water, and order 49 of 53 clearly different pairs rightly, but its differences are about as far off as the measured ones are large. Against films' etch rates it's 27 kJ/mol (30%) off for Si, Ge and their compounds, and 44 (54%) too low for metals' oxides. It orders only 24 of 35 clear pairs of films rightly, and wrongly makes nitride faster than silica in dilute HF, and Ge slower than Si in H₂O₂.", "The continuum alone hydrates a small ion too weakly, so with few waters the separate reactants lie too high, by tens of kJ/mol where there are none, and the levels above them are too low. The barrier can still be much higher, with so little water to carry a proton or hydrate the group that leaves."], "members": [{"member": "Si(OH)₃–OSiH₃", "ωB97M-V": 38.4, "PBE0-D3(BJ)": 44.3, "r²SCAN-D4": 35.3, "LC-ωPBE-D3(BJ)": 46.6, "CCSD(T)": 41.0, "ωB97M-V in C-PCM": 41.2}, {"member": "Si(CH₃)(OH)₂–OSiH₃", "ωB97M-V": 52.6, "PBE0-D3(BJ)": 59.2, "r²SCAN-D4": 49.8, "LC-ωPBE-D3(BJ)": 62.0, "CCSD(T)": 56.2, "ωB97M-V in C-PCM": 55.4}], "agreement": {"margin": 4.0, "all methods": {"on_each_member's_sign": {"agree": 2, "disagree": 0}, "on_each_pair's_order": {"agree": 1, "disagree": 0}}, "PBE0-D3(BJ) against ωB97M-V": {"on_each_member's_sign": {"agree": 2, "disagree": 0}, "on_each_pair's_order": {"agree": 1, "disagree": 0}, "mean_difference": 6.25, "mean_absolute_difference_as_percent_of_the_mean_size": 13.7, "mean_absolute_difference_in_changes_between_members_as_percent_of_their_mean_size": 4.9}, "r²SCAN-D4 against ωB97M-V": {"on_each_member's_sign": {"agree": 2, "disagree": 0}, "on_each_pair's_order": {"agree": 1, "disagree": 0}, "mean_difference": -2.95, "mean_absolute_difference_as_percent_of_the_mean_size": 6.5, "mean_absolute_difference_in_changes_between_members_as_percent_of_their_mean_size": 2.1}, "LC-ωPBE-D3(BJ) against ωB97M-V": {"on_each_member's_sign": {"agree": 2, "disagree": 0}, "on_each_pair's_order": {"agree": 1, "disagree": 0}, "mean_difference": 8.8, "mean_absolute_difference_as_percent_of_the_mean_size": 19.3, "mean_absolute_difference_in_changes_between_members_as_percent_of_their_mean_size": 8.5}, "CCSD(T) against ωB97M-V": {"on_each_member's_sign": {"agree": 2, "disagree": 0}, "on_each_pair's_order": {"agree": 1, "disagree": 0}, "mean_difference": 3.1, "mean_absolute_difference_as_percent_of_the_mean_size": 6.8, "mean_absolute_difference_in_changes_between_members_as_percent_of_their_mean_size": 7.0}, "ωB97M-V in C-PCM against ωB97M-V": {"on_each_member's_sign": {"agree": 2, "disagree": 0}, "on_each_pair's_order": {"agree": 1, "disagree": 0}, "mean_difference": 2.8, "mean_absolute_difference_as_percent_of_the_mean_size": 6.2, "mean_absolute_difference_in_changes_between_members_as_percent_of_their_mean_size": 0.0}}}]}